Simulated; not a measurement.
{"material": "I-42d CuGaTe₂(110) on F-43m LiAlSi(110)", "family": "junctions of semiconductors and insulators", "design": {"substrate": "LiAlSi", "film": "CuGaTe2", "fit": 1}, "method": "One abrupt interface between two stoichiometric slabs in vacuum, at 0 K, with the film strained to the substrate. Indices are on the axes of each space group's standard setting. Each crystal was relaxed beforehand in r²SCAN+rVV10 in VASP. The learned potential PET-MAD ranked its faces and endings, and with D3 chose the arrangement, and but for magnetic metals and some other magnets set the film's thinning and inner displacements and each slab's far face, which DFT holds as they are. r²SCAN+rVV10 in our DFT code (PAW, 480 eV, dipole correction) relaxed up to 6 Å on each side of the interface, and the same atoms of each slab alone, for up to three pairs of endings. The values are those of the pair with the highest work of separation less the cost of its two cuts, which is the potential's less what the bare slabs gain in DFT. Band edges are those of the unstrained bulk crystals in HSE06, plus any spin–orbit shift from r²SCAN in VASP, lined up by the atoms' potentials in each slab's middle, and followed to the interface along any field there.", "check_against_measurements": {"summary": "The valence offsets were compared with published measurements on 103 pairs, whatever face was measured, and the conduction offsets on 40, many of them derived from measured gaps. They were 0.91 and 0.93 eV off (root mean square). Half of the valence offsets were within 0.38 eV, but 19 missed by over 1 eV, and the worst by 3.9 eV. Sorted afterwards, those with a face that is said to be made neutral by a partly filled plane, or with a warning of a field, did no better than predicting no change, and those with a gap of over 6 eV were about 1.2 eV off. The work and the dipole are unchecked. About a fifth of the library was added after this comparison: most of its magnets, ordered alloys and semimetals, every crystal of over 24 atoms, and those with Pr, Nd or a noble gas.", "properties": {"valence offset": {"bar": "missed, with a mean error in a change of 0.92 eV, against a bar of 0.35 and 1.76 for predicting no change", "least_change_taken_as_resolved": "0.95 eV"}, "conduction offset": {"bar": "missed, with a mean error in a change of 0.70 eV, against a bar of 0.35 and 1.42 for predicting no change", "least_change_taken_as_resolved": "0.95 eV"}}}, "known_limit": "Our DFT code often warns that a k-mesh, which is shifted off Γ, lacks the crystal's symmetry. For 107 bulk crystals with that warning, the HSE06 gaps were within 0.1 eV of VASP's. Its effect on the slabs is untested.", "warnings": ["Nothing tests how far the two crystals would react in time, or whether this interface could be grown. Other faces, endings or oxygen contents can give very different values."], "substrate": {"formula": "LiAlSi", "space_group": "F-43m", "lattice_lengths_A": [5.909, 5.909, 5.909], "face": "(110)", "cells_in_the_ending": 1, "outer_planes_before_relaxing": "LiAlSi, LiAlSi at 2.1 Å", "on_the_relaxed_bare_face": "each element's outermost atom lies at a depth of 0.0 Å for Li, 0.3 Å for Si and 0.8 Å for Al", "hse06_gap_eV": 0.46, "r2scan_rvv10_gap_without_spin_orbit_coupling_eV": 0.27, "spin_orbit_coupling_included": false, "bare_ionisation_energy_eV": 4.05, "bare_electron_affinity_eV": 3.59}, "film": {"formula": "CuGaTe2", "space_group": "I-42d", "lattice_lengths_A": [6.003, 6.003, 11.971], "face": "(110)", "cells_in_the_ending": 1, "outer_planes_before_relaxing": "CuGaTe₂, CuGaTe₂ at 2.2 Å", "on_the_relaxed_bare_face": "each element's outermost atom lies at a depth of 0.0 Å for Te, 1.0 Å for Ga and 1.0 Å for Cu", "note": "The lattice lengths are the unstrained crystal's, and the bare levels the strained film's.", "hse06_gap_eV": 1.2, "r2scan_rvv10_gap_without_spin_orbit_coupling_eV": 0.78, "spin_orbit_coupling_included": true, "bare_ionisation_energy_eV": 4.96, "bare_electron_affinity_eV": 3.76}, "fit": "1 cell of CuGaTe₂(110) on 2 of LiAlSi(110), with [1-1-1] along [1-1-2], in 49.4 Å² and 110 atoms; the film is strained by −1.3% and −1.6% in the plane and +1.1% along its normal", "values": {"valence_offset_eV": -0.42, "conduction_offset_eV": 0.32, "work_of_separation_J_per_m2": 1.47, "shortest_distance_across_A": 2.31, "interface_dipole_eV": 0.49, "alignment": "straddling (type I), with the lower conduction edge in LiAlSi and the higher valence edge in LiAlSi"}, "standard_errors": {}, "definitions": {"valence_offset_eV": "The film's valence edge less the substrate's.", "conduction_offset_eV": "The film's conduction edge less the substrate's.", "work_of_separation_J_per_m2": "The energy to part the interface into two relaxed slabs, with the film still strained.", "shortest_distance_across_A": "The shortest distance between an atom of the substrate and one of the film.", "interface_dipole_eV": "How far joining raises the film's levels against the substrate's, from where a common vacuum level puts them."}, "search": ["the learned potential PET-MAD, with D3's dispersion, relaxed 32 placings, and has a work of separation of 1.57 J/m² for this one", "LiAlSi ends, before relaxing and in one cell of its face, in LiAlSi, LiAlSi at 2.1 Å", "CuGaTe₂ ends, before relaxing and in one cell of its face, in CuGaTe₂, CuGaTe₂ at 2.2 Å"], "other_endings": [], "bonding": "shortest distance across 2.31 Å (Cu–Si, the film's atom first); contacts within 1.17 times their covalent radii and 0.7 Å of both atoms' shortest: Cu–Si 2.0 per nm² at 2.31 Å, Ga–Si 2.0 per nm² at 2.43 Å, Te–Al 4.1 per nm² at 2.70–2.75 Å, Cu–Li 4.1 per nm² at 2.70–2.79 Å, Te–Li 4.1 per nm² at 2.71–2.72 Å, Ga–Li 2.0 per nm² at 2.90 Å", "structure": {"cell_A": [[4.178, 5.909, 0.0], [-4.178, 5.909, 0.0], [0.0, 0.0, 60.48]], "symbols": "Li Al Si Li Al Si Li Al Si Li Al Si Li Al Si Li Al Si Li Al Si Li Al Si Li Al Si Li Al Si Li Al Si Li Al Si Li Al Si Li Al Si Li Al Si Li Al Si Li Al Si Li Al Si Li Al Si Li Al Si Li Al Si Li Al Si Te Cu Ga Te Te Cu Ga Te Te Cu Ga Te Te Cu Ga Te Te Cu Ga Te Te Cu Ga Te Te Cu Ga Te Te Cu Ga Te Te Cu Ga Te Te Cu Ga Te Te Cu Ga Te", "substrate_atoms": 66, "positions_from_the_learned_potential_A": [[0.0, 0.16, 7.69], [0.0, 9.25, 8.48], [2.09, 4.47, 7.94], [-2.09, 8.83, 10.14], [2.09, 5.86, 10.05], [0.0, 7.34, 10.08], [0.0, 0.01, 12.18], [0.0, 2.97, 12.17], [2.09, 4.44, 12.2], [2.09, 2.95, 14.26], [-2.09, 5.91, 14.26], [0.0, 1.48, 14.26], [4.18, 5.91, 16.34], [0.0, 2.95, 16.34], [2.09, 4.43, 16.34], [2.09, 2.95, 18.43], [-2.09, 5.91, 18.43], [0.0, 1.48, 18.43], [0.0, 0.0, 20.52], [-0.0, 8.86, 20.52], [2.09, 4.43, 20.52], [2.09, 2.95, 22.61], [2.09, 5.91, 22.61], [-0.0, 7.39, 22.61], [4.17, 5.91, 24.7], [-0.0, 2.96, 24.69], [2.09, 4.43, 24.66], [2.09, 2.96, 26.76], [-2.09, 5.92, 26.78], [-0.02, 1.47, 26.76], [4.08, 5.87, 28.82], [0.03, 3.05, 28.75], [2.09, 4.41, 28.85], [0.0, 6.07, 7.69], [0.0, 3.34, 8.48], [-2.09, 4.47, 7.94], [2.09, 8.83, 10.14], [-2.08, 5.86, 10.05], [0.0, 1.43, 10.08], [0.0, 5.91, 12.18], [0.0, 8.87, 12.17], [-2.09, 4.44, 12.2], [2.09, 8.86, 14.26], [2.09, 5.91, 14.26], [-0.0, 7.39, 14.26], [-0.0, 5.91, 16.34], [0.0, 8.86, 16.34], [-2.09, 4.43, 16.34], [2.09, 8.86, 18.43], [2.09, 5.91, 18.43], [-0.0, 7.39, 18.43], [0.0, 5.91, 20.52], [-0.0, 2.95, 20.52], [-2.09, 4.43, 20.52], [2.09, 8.86, 22.61], [-2.09, 5.91, 22.61], [-0.0, 1.48, 22.61], [0.0, 5.91, 24.69], [-0.0, 8.87, 24.69], [-2.09, 4.44, 24.69], [2.08, 8.84, 26.75], [2.08, 5.85, 26.77], [0.01, 7.38, 26.75], [0.1, 5.92, 28.86], [-0.05, 8.93, 28.76], [-2.1, 4.42, 28.84], [0.02, 1.74, 52.48], [-2.02, 6.49, 51.77], [1.96, 6.52, 51.81], [-0.06, 7.63, 52.79], [-2.17, 4.5, 50.26], [0.03, 8.71, 50.46], [0.04, 3.1, 50.25], [2.23, 4.51, 50.17], [0.03, 7.49, 48.18], [2.1, 5.99, 48.09], [-2.11, 5.98, 48.1], [-0.04, 1.61, 48.06], [2.04, 4.54, 46.0], [-0.0, 3.02, 45.96], [-0.0, 8.94, 45.96], [-2.04, 4.53, 45.91], [0.05, 1.58, 43.86], [-2.09, 5.98, 43.81], [2.09, 5.99, 43.81], [-0.05, 7.49, 43.77], [-2.14, 4.54, 41.71], [-0.0, 8.93, 41.66], [-0.0, 3.03, 41.67], [2.14, 4.53, 41.62], [0.05, 7.49, 39.56], [2.09, 5.98, 39.52], [-2.09, 5.99, 39.52], [-0.05, 1.58, 39.47], [2.04, 4.54, 37.42], [-0.0, 3.02, 37.37], [-0.0, 8.94, 37.37], [-2.04, 4.53, 37.32], [0.06, 1.58, 35.28], [-2.08, 5.97, 35.23], [2.09, 5.98, 35.22], [-0.05, 7.48, 35.19], [-2.17, 4.54, 33.12], [-0.03, 8.95, 33.12], [0.0, 3.12, 33.17], [2.14, 4.58, 32.97], [0.04, 7.49, 31.02], [2.04, 5.84, 30.67], [-2.03, 5.84, 30.83], [-0.06, 1.52, 31.01]], "relaxed_positions_A": [[0.0, 0.16, 7.69], [0.0, 9.25, 8.48], [2.09, 4.47, 7.94], [-2.09, 8.83, 10.14], [2.09, 5.86, 10.05], [0.0, 7.34, 10.08], [0.0, 0.01, 12.18], [0.0, 2.97, 12.17], [2.09, 4.44, 12.2], [2.09, 2.95, 14.26], [-2.09, 5.91, 14.26], [0.0, 1.48, 14.26], [4.18, 5.91, 16.34], [0.0, 2.95, 16.34], [2.09, 4.43, 16.34], [2.09, 2.95, 18.43], [-2.09, 5.91, 18.43], [0.0, 1.48, 18.43], [0.0, 0.0, 20.52], [0.0, 8.86, 20.52], [2.09, 4.43, 20.52], [2.09, 2.95, 22.61], [2.09, 5.91, 22.61], [0.0, 7.39, 22.61], [4.17, 5.91, 24.69], [-0.0, 2.96, 24.69], [2.09, 4.43, 24.68], [2.09, 2.97, 26.77], [-2.09, 5.93, 26.79], [-0.02, 1.47, 26.78], [4.09, 5.86, 28.82], [0.03, 3.05, 28.76], [2.09, 4.42, 28.89], [0.0, 6.07, 7.69], [0.0, 3.34, 8.48], [-2.09, 4.47, 7.94], [2.09, 8.83, 10.14], [-2.08, 5.86, 10.05], [0.0, 1.43, 10.08], [0.0, 5.91, 12.18], [0.0, 8.87, 12.17], [-2.09, 4.44, 12.2], [2.09, 8.86, 14.26], [2.09, 5.91, 14.26], [0.0, 7.39, 14.26], [0.0, 5.91, 16.34], [0.0, 8.86, 16.34], [-2.09, 4.43, 16.34], [2.09, 8.86, 18.43], [2.09, 5.91, 18.43], [0.0, 7.39, 18.43], [0.0, 5.91, 20.52], [0.0, 2.95, 20.52], [-2.09, 4.43, 20.52], [2.09, 8.86, 22.61], [-2.09, 5.91, 22.61], [0.0, 1.48, 22.61], [0.0, 5.91, 24.69], [-0.0, 8.87, 24.69], [-2.09, 4.44, 24.7], [2.08, 8.83, 26.75], [2.08, 5.87, 26.78], [0.01, 7.38, 26.77], [0.09, 5.91, 28.85], [-0.05, 8.93, 28.78], [-2.1, 4.41, 28.87], [0.02, 1.74, 52.51], [-2.01, 6.49, 51.79], [1.96, 6.52, 51.83], [-0.06, 7.63, 52.81], [-2.17, 4.5, 50.29], [0.03, 8.71, 50.48], [0.04, 3.1, 50.27], [2.23, 4.51, 50.2], [0.03, 7.48, 48.2], [2.1, 5.99, 48.12], [-2.11, 5.97, 48.13], [-0.04, 1.6, 48.09], [2.04, 4.53, 46.03], [-0.0, 3.02, 45.98], [-0.0, 8.94, 45.98], [-2.04, 4.53, 45.94], [0.05, 1.58, 43.88], [-2.09, 5.98, 43.84], [2.09, 5.99, 43.84], [-0.05, 7.49, 43.79], [-2.14, 4.53, 41.74], [-0.0, 8.93, 41.69], [-0.0, 3.03, 41.69], [2.14, 4.53, 41.64], [0.05, 7.49, 39.59], [2.09, 5.98, 39.54], [-2.09, 5.99, 39.54], [-0.05, 1.58, 39.5], [2.04, 4.53, 37.44], [-0.0, 3.02, 37.4], [-0.0, 8.94, 37.4], [-2.04, 4.53, 37.35], [0.05, 1.57, 35.32], [-2.09, 5.97, 35.25], [2.08, 5.97, 35.23], [-0.05, 7.48, 35.22], [-2.17, 4.54, 33.15], [-0.03, 8.95, 33.15], [-0.01, 3.1, 33.2], [2.14, 4.56, 33.01], [0.04, 7.48, 31.05], [2.05, 5.84, 30.71], [-2.03, 5.84, 30.84], [-0.06, 1.52, 31.04]], "largest_force_eV_per_A": 0.023}, "run_times": ["structure search with the learned potential PET-MAD and D3 (110 atoms): 233 s on 16 vCPUs (AMD EPYC).", "r²SCAN+rVV10 potentials and edges of a bulk crystal in our DFT code, 2 runs (3 to 8 atoms): 8 to 9 s each on 16 vCPUs (AMD EPYC, Intel Xeon).", "HSE06 band edges of a bulk crystal in our DFT code, 2 runs (3 to 8 atoms): 5 to 24 s each on 16 vCPUs (AMD EPYC, Intel Xeon).", "r²SCAN+rVV10 relaxation of a slab in our DFT code, 3 runs (44 to 110 atoms): 62 to 368 s each on 16 vCPUs (AMD EPYC, Intel Xeon).", "r²SCAN+rVV10 single point of a slab in our DFT code, 3 runs (44 to 110 atoms): 32 to 174 s each on 16 vCPUs (AMD EPYC, Intel Xeon)."]}